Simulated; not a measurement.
{"material": "Fm-3m CoSi₂(111) on I-42d AgGaS₂(110)", "family": "metals on semiconductors and insulators", "design": {"substrate": "AgGaS2", "film": "CoSi2", "fit": 1}, "method": "One abrupt interface between two stoichiometric slabs in vacuum, at 0 K, with the film strained to the substrate. Indices are on the axes of each space group's standard setting. Each crystal was relaxed beforehand in r²SCAN+rVV10 in VASP. The learned potential PET-MAD ranked its faces and endings, and with D3 chose the arrangement, and but for magnetic metals and some other magnets set the film's thinning and inner displacements and each slab's far face, which DFT holds as they are. r²SCAN+rVV10 in our DFT code (PAW, 480 eV, dipole correction) relaxed up to 6 Å on each side of the interface, and the same atoms of each slab alone, for up to three pairs of endings. The values are those of the pair with the highest work of separation less the cost of its two cuts, which is the potential's less what the bare slabs gain in DFT. Band edges are those of the unstrained bulk crystals in HSE06, plus any spin–orbit shift from r²SCAN in VASP, lined up by the atoms' potentials in each slab's middle, and followed to the interface along any field there.", "check_against_measurements": {"summary": "The barriers were compared with published measurements on 249 pairs, whatever face was measured and with a pair's two barriers related by its measured gap, and were 0.45 eV off for electrons and 0.53 for holes (root mean square), with the largest misses on wide gaps. Their differences between two substrates under one metal beat predicting none, though for electrons only narrowly without the gaps of over 5 eV, but those between two metals on one substrate didn't: they were 0.44 eV off against 0.38, though 70% of those measured at 0.2 eV or more had the right sign. The works were compared with those of 62 pairs, mostly from liquid drops on ceramics or glass and then raised by 28% (the median by which the solid metals' calculated surface energies exceed their liquids' measured surface tensions), and were 0.76 J/m² too high on average, most of all on nitrides, SiC and diamond, and their differences were worse than predicting none (1.04 against 0.54 J/m²). The dipole is unchecked. Where two metals' barriers were calculated to differ by 0.65 eV or more, the measured difference was typically a third of that, so a ranking of metals is the calculation's, and may not hold in real contacts. The 25 electron barriers that were calculated at 0.6 eV or less, with 1.5 eV or more for holes, were 0.5 eV too low on average. About a fifth of the library was added after this comparison: most of its magnets, ordered alloys and semimetals, every crystal of over 24 atoms, and those with Pr, Nd or a noble gas. Eleven electron barriers with those metals, seven of them Cr's, were then 0.77 eV off, or 0.43 without Cr on BN, which was 2.2 eV too low. Three more were stopped unfinished.", "properties": {"electron barrier": {"bar": "missed, with an error in a change of substrate of 0.63 eV, against a bar of 0.40 and 1.31 for predicting no change", "least_change_taken_as_resolved": "0.65 eV"}, "hole barrier": {"bar": "missed, with an error in a change of substrate of 0.80 eV, against a bar of 0.40 and 1.71 for predicting no change", "least_change_taken_as_resolved": "0.8 eV"}}, "failed": {"a barrier's change between two metals on one substrate": "an error of 0.44 eV, against a bar of 0.40 and 0.38 for predicting no change", "work of separation": "an error in a change of 1.04 J/m², against a bar of 0.45 and 0.54 for predicting no change"}}, "known_limit": "Against measurements of liquid metals on crystals with a gap, this method's works of separation did worse than predicting no change. They are those of ideal, clean faces, and can be many times the measured ones, above all on diamond, SiC and nitrides. Our DFT code often warns that a k-mesh, which is shifted off Γ, lacks the crystal's symmetry. For 107 bulk crystals with that warning, the HSE06 gaps were within 0.1 eV of VASP's. Its effect on the slabs is untested.", "warnings": ["Nothing tests how far the two crystals would react in time, or whether this interface could be grown. Other faces, endings or oxygen contents can give very different values."], "caution": "Some of these results are doubtful; see the notes after them.", "substrate": {"formula": "AgGaS2", "space_group": "I-42d", "lattice_lengths_A": [5.735, 5.735, 10.313], "face": "(110)", "cells_in_the_ending": 1, "outer_planes_before_relaxing": "AgGaS, S at 0.3 Å, AgGaS at 2.1 Å, S at 2.3 Å", "on_the_relaxed_bare_face": "each element's outermost atom lies at a depth of 0.0 Å for S, 1.0 Å for Ag and 1.0 Å for Ga", "hse06_gap_eV": 2.27, "r2scan_rvv10_gap_without_spin_orbit_coupling_eV": 1.56, "spin_orbit_coupling_included": true, "bare_ionisation_energy_eV": 6.52, "bare_electron_affinity_eV": 4.25}, "film": {"formula": "CoSi2", "space_group": "Fm-3m", "lattice_lengths_A": [5.308, 5.308, 5.308], "face": "(111)", "cells_in_the_ending": 1, "outer_planes_before_relaxing": "Si, Co at 0.8 Å, Si at 1.5 Å", "on_the_relaxed_bare_face": "each element's outermost atom lies at a depth of 0.0 Å for Si and 0.7 Å for Co", "note": "The lattice lengths are the unstrained crystal's, and the bare levels the strained film's.", "bare_work_function_eV": 5.23}, "fit": "7 cells of CoSi₂(111) on 2 of AgGaS₂(110), with [1-21] along [1-11], in 83.6 Å² and 172 atoms; the film is strained by +1.0% and −3.1% in the plane and +1.1% along its normal", "values": {"electron_barrier_eV": 0.43, "hole_barrier_eV": 1.84, "work_of_separation_J_per_m2": 1.22, "shortest_distance_across_A": 2.27, "interface_dipole_eV": 0.55}, "standard_errors": {}, "definitions": {"electron_barrier_eV": "The substrate's conduction edge less the Fermi level.", "hole_barrier_eV": "The Fermi level less the substrate's valence edge.", "work_of_separation_J_per_m2": "The energy to part the interface into two relaxed slabs, with the film still strained.", "shortest_distance_across_A": "The shortest distance between an atom of the substrate and one of the film.", "interface_dipole_eV": "How far joining raises the film's levels against the substrate's, from where a common vacuum level puts them."}, "search": ["the learned potential PET-MAD, with D3's dispersion, relaxed 32 placings, and has a work of separation of 1.17 J/m² for this one", "AgGaS₂ ends, before relaxing and in one cell of its face, in AgGaS, S at 0.3 Å, AgGaS at 2.1 Å, S at 2.3 Å", "CoSi₂ ends, before relaxing and in one cell of its face, in Si, Co at 0.8 Å, Si at 1.5 Å"], "other_endings": [], "bonding": "shortest distance across 2.27 Å (Si–S, the film's atom first); contacts within 1.17 times their covalent radii and 0.7 Å of both atoms' shortest: Si–S 4.8 per nm² at 2.27–2.36 Å, Co–S 2.4 per nm² at 2.30–2.37 Å, Co–Ga 2.4 per nm² at 2.36–2.42 Å, Si–Ga 2.4 per nm² at 2.47–2.63 Å, Si–Ag 4.8 per nm² at 2.53–2.73 Å, Co–Ag 2.4 per nm² at 2.60–2.70 Å", "structure": {"cell_A": [[6.56, 0.0, 0.0], [-3.094, 12.75, 0.0], [0.0, 0.0, 48.0]], "symbols": "S Ag Ga S S Ag Ga S S Ag Ga S S Ag Ga S S Ag Ga S S Ag Ga S S Ag Ga S S Ag Ga S S Ag Ga S S Ag Ga S S Ag Ga S S Ag Ga S S Ag Ga S S Ag Ga S S Ag Ga S S Ag Ga S S Ag Ga S S Ag Ga S S Ag Ga S S Ag Ga S S Ag Ga S S Ag Ga S Si Co Si Si Co Si Si Co Si Si Co Si Si Co Si Si Co Si Si Co Si Si Co Si Si Co Si Si Co Si Si Co Si Si Co Si Si Co Si Si Co Si Si Co Si Si Co Si Si Co Si Si Co Si Si Co Si Si Co Si Si Co Si Si Co Si Si Co Si Si Co Si Si Co Si Si Co Si Si Co Si Si Co Si", "substrate_atoms": 88, "positions_from_the_learned_potential_A": [[2.85, 5.71, 7.38], [2.27, 3.53, 8.36], [6.1, 0.16, 8.41], [0.04, 2.32, 8.04], [-0.56, 5.52, 9.8], [0.41, 12.63, 9.69], [5.77, 3.25, 9.93], [3.64, 2.44, 10.15], [0.32, 2.53, 11.81], [6.54, 0.02, 11.99], [2.5, 3.18, 11.97], [2.63, 5.46, 12.08], [3.42, 2.27, 13.84], [-0.77, 3.19, 13.99], [3.28, -0.0, 13.99], [-0.44, 5.7, 14.15], [2.84, 5.7, 15.87], [2.51, 3.19, 16.02], [0.0, 0.0, 16.02], [0.14, 2.27, 16.18], [-0.63, 5.46, 17.9], [3.28, 0.0, 18.05], [-0.77, 3.19, 18.05], [3.61, 2.51, 18.2], [0.33, 2.51, 19.92], [0.0, 0.0, 20.08], [2.51, 3.19, 20.08], [2.65, 5.46, 20.23], [3.42, 2.27, 21.95], [-0.77, 3.19, 22.1], [3.28, -0.0, 22.1], [-0.44, 5.7, 22.26], [2.82, 5.75, 24.02], [2.22, 3.26, 23.91], [6.53, 0.06, 24.1], [-0.08, 2.32, 24.33], [-0.78, 5.5, 26.15], [3.43, 0.18, 26.02], [5.39, 3.23, 26.16], [3.2, 2.65, 26.25], [-0.07, 1.99, 27.71], [-1.88, 11.55, 28.3], [2.05, 2.58, 28.24], [2.23, 5.11, 28.48], [1.3, 12.08, 7.38], [0.72, 9.91, 8.36], [4.55, 6.54, 8.41], [-1.5, 8.69, 8.04], [-2.11, 11.9, 9.8], [1.96, 6.26, 9.69], [4.22, 9.62, 9.93], [2.09, 8.81, 10.15], [-1.23, 8.91, 11.81], [4.99, 6.39, 11.99], [0.95, 9.56, 11.97], [1.08, 11.84, 12.08], [1.88, 8.64, 13.84], [-2.32, 9.56, 13.99], [1.73, 6.38, 13.99], [-1.99, 12.07, 14.15], [1.29, 12.07, 15.87], [0.96, 9.56, 16.02], [-1.55, 6.38, 16.02], [-1.4, 8.64, 16.18], [-2.18, 11.83, 17.9], [1.73, 6.38, 18.05], [4.24, 9.56, 18.05], [2.07, 8.89, 18.2], [-1.21, 8.89, 19.92], [-1.55, 6.38, 20.08], [0.96, 9.56, 20.08], [1.1, 11.83, 20.23], [1.88, 8.64, 21.95], [-2.32, 9.56, 22.1], [1.73, 6.38, 22.1], [-1.99, 12.07, 22.26], [1.33, 11.97, 23.95], [1.32, 9.42, 24.34], [-1.53, 6.36, 24.14], [-1.13, 8.6, 24.13], [-2.0, 11.85, 25.86], [1.67, 6.37, 26.22], [-1.96, 9.58, 25.96], [2.54, 8.81, 26.45], [-0.48, 8.98, 27.67], [4.72, 6.63, 28.21], [1.65, 9.86, 28.31], [1.26, 12.33, 28.41], [3.93, 9.28, 40.62], [1.77, 9.27, 39.98], [2.91, 11.08, 39.17], [1.76, 9.27, 37.67], [2.91, 11.08, 36.87], [4.01, 9.25, 36.08], [2.93, 11.1, 34.57], [4.0, 9.25, 33.79], [1.84, 9.24, 32.98], [3.99, 9.24, 31.55], [1.81, 9.24, 30.59], [3.06, 11.02, 30.17], [0.52, 0.17, 40.62], [4.92, 0.16, 39.98], [6.06, 1.98, 39.17], [4.91, 0.16, 37.67], [6.06, 1.98, 36.87], [0.6, 0.14, 36.08], [6.06, 1.98, 34.6], [0.6, 0.18, 33.76], [5.03, 0.13, 32.94], [0.61, 0.2, 31.48], [5.03, 0.12, 30.56], [-0.39, 2.02, 29.97], [0.68, 11.1, 40.62], [-1.48, 11.09, 39.98], [2.75, 0.16, 39.17], [-1.49, 11.09, 37.67], [2.75, 0.15, 36.87], [0.76, 11.07, 36.08], [2.75, 0.14, 34.58], [0.79, 11.08, 33.77], [-1.39, 11.07, 33.04], [0.76, 11.08, 31.51], [-1.41, 11.06, 30.78], [2.81, 0.05, 30.0], [0.57, 3.82, 40.62], [4.97, 3.81, 39.98], [-0.45, 5.62, 39.17], [4.96, 3.81, 37.67], [-0.45, 5.62, 36.87], [0.65, 3.79, 36.08], [-0.43, 5.61, 34.57], [0.69, 3.76, 33.77], [5.07, 3.76, 33.07], [0.73, 3.76, 31.49], [5.11, 3.76, 30.84], [-0.42, 5.56, 30.14], [3.82, 2.0, 40.62], [1.66, 1.98, 39.98], [2.81, 3.8, 39.17], [1.65, 1.98, 37.67], [2.8, 3.8, 36.87], [3.91, 1.97, 36.08], [2.83, 3.77, 34.58], [3.92, 1.92, 33.78], [1.79, 1.95, 32.95], [3.97, 1.9, 31.5], [1.86, 1.96, 30.57], [3.04, 3.81, 30.17], [0.62, 7.46, 40.62], [-1.54, 7.45, 39.98], [-0.39, 9.26, 39.17], [-1.55, 7.45, 37.67], [-0.4, 9.26, 36.87], [0.71, 7.43, 36.08], [-0.39, 9.26, 34.58], [0.71, 7.43, 33.77], [-1.45, 7.42, 33.02], [0.69, 7.43, 31.48], [-1.49, 7.4, 30.73], [-0.42, 9.22, 30.02], [3.88, 5.64, 40.62], [1.72, 5.63, 39.98], [2.86, 7.44, 39.17], [1.71, 5.63, 37.67], [2.86, 7.44, 36.87], [3.96, 5.61, 36.08], [2.86, 7.44, 34.58], [3.96, 5.6, 33.81], [1.8, 5.6, 32.99], [3.97, 5.61, 31.58], [1.78, 5.62, 30.65], [2.96, 7.44, 30.11]], "relaxed_positions_A": [[2.85, 5.71, 7.38], [2.27, 3.53, 8.36], [6.1, 0.16, 8.41], [0.04, 2.32, 8.04], [-0.56, 5.52, 9.8], [0.41, 12.63, 9.69], [5.77, 3.25, 9.93], [3.64, 2.44, 10.15], [0.32, 2.53, 11.81], [6.54, 0.02, 11.99], [2.5, 3.18, 11.97], [2.63, 5.46, 12.08], [3.42, 2.27, 13.84], [-0.77, 3.19, 13.99], [3.28, 0.0, 13.99], [-0.44, 5.7, 14.15], [2.84, 5.7, 15.87], [2.51, 3.19, 16.02], [0.0, 0.0, 16.02], [0.14, 2.27, 16.18], [-0.63, 5.46, 17.9], [3.28, 0.0, 18.05], [-0.77, 3.19, 18.05], [3.61, 2.51, 18.2], [0.33, 2.51, 19.92], [0.0, 0.0, 20.08], [2.51, 3.19, 20.08], [2.65, 5.46, 20.23], [3.42, 2.27, 21.95], [-0.77, 3.19, 22.1], [3.28, 0.0, 22.1], [-0.44, 5.7, 22.26], [2.82, 5.76, 24.01], [2.25, 3.26, 23.94], [6.52, 0.05, 24.1], [-0.07, 2.31, 24.32], [-0.76, 5.46, 26.13], [3.39, 0.16, 26.03], [5.4, 3.19, 26.17], [3.21, 2.63, 26.25], [-0.06, 1.94, 27.71], [-1.93, 11.7, 28.31], [2.04, 2.63, 28.26], [2.18, 5.11, 28.46], [1.3, 12.08, 7.38], [0.72, 9.91, 8.36], [4.55, 6.54, 8.41], [-1.5, 8.69, 8.04], [-2.11, 11.9, 9.8], [1.96, 6.26, 9.69], [4.22, 9.62, 9.93], [2.09, 8.81, 10.15], [-1.23, 8.91, 11.81], [4.99, 6.39, 11.99], [0.95, 9.56, 11.97], [1.08, 11.84, 12.08], [1.88, 8.64, 13.84], [-2.32, 9.56, 13.99], [1.73, 6.38, 13.99], [-1.99, 12.07, 14.15], [1.29, 12.07, 15.87], [0.96, 9.56, 16.02], [-1.55, 6.38, 16.02], [-1.4, 8.64, 16.18], [-2.18, 11.83, 17.9], [1.73, 6.38, 18.05], [4.24, 9.56, 18.05], [2.07, 8.89, 18.2], [-1.21, 8.89, 19.92], [-1.55, 6.38, 20.08], [0.96, 9.56, 20.08], [1.1, 11.83, 20.23], [1.88, 8.64, 21.95], [-2.32, 9.56, 22.1], [1.73, 6.38, 22.1], [-1.99, 12.07, 22.26], [1.33, 11.97, 23.95], [1.32, 9.42, 24.36], [-1.53, 6.35, 24.15], [-1.13, 8.59, 24.13], [-2.01, 11.82, 25.85], [1.68, 6.38, 26.23], [-1.94, 9.56, 26.0], [2.54, 8.82, 26.45], [-0.47, 8.95, 27.66], [4.7, 6.5, 28.22], [1.64, 9.87, 28.32], [1.25, 12.33, 28.39], [3.92, 9.29, 40.65], [1.76, 9.28, 40.01], [2.9, 11.1, 39.2], [1.75, 9.28, 37.7], [2.9, 11.1, 36.9], [4.0, 9.26, 36.11], [2.93, 11.1, 34.61], [4.01, 9.26, 33.82], [1.85, 9.24, 33.0], [4.0, 9.24, 31.56], [1.8, 9.26, 30.59], [3.06, 11.03, 30.19], [0.51, 0.19, 40.65], [4.91, 0.18, 40.01], [6.05, 1.99, 39.2], [4.9, 0.18, 37.7], [6.05, 1.99, 36.9], [0.59, 0.16, 36.11], [6.08, 1.98, 34.61], [0.61, 0.17, 33.78], [5.03, 0.13, 32.98], [0.62, 0.22, 31.5], [5.04, 0.13, 30.59], [-0.39, 2.02, 29.99], [0.67, 11.11, 40.65], [-1.49, 11.1, 40.01], [2.74, 0.17, 39.2], [-1.5, 11.1, 37.7], [2.74, 0.17, 36.9], [0.75, 11.08, 36.11], [2.76, 0.15, 34.61], [0.78, 11.08, 33.8], [-1.39, 11.07, 33.05], [0.75, 11.08, 31.54], [-1.4, 11.07, 30.78], [2.83, 0.07, 30.02], [0.56, 3.83, 40.65], [4.96, 3.82, 40.01], [-0.46, 5.63, 39.2], [4.95, 3.82, 37.7], [-0.46, 5.63, 36.9], [0.64, 3.8, 36.11], [-0.42, 5.62, 34.6], [0.7, 3.78, 33.8], [5.09, 3.77, 33.09], [0.72, 3.77, 31.52], [5.11, 3.77, 30.84], [-0.41, 5.57, 30.16], [3.81, 2.01, 40.65], [1.65, 2.0, 40.01], [2.8, 3.81, 39.2], [1.64, 2.0, 37.7], [2.79, 3.81, 36.9], [3.9, 1.98, 36.11], [2.84, 3.78, 34.61], [3.93, 1.94, 33.8], [1.79, 1.96, 32.98], [3.97, 1.93, 31.53], [1.85, 1.98, 30.58], [3.05, 3.84, 30.16], [0.61, 7.47, 40.65], [-1.55, 7.46, 40.01], [-0.4, 9.28, 39.2], [-1.56, 7.46, 37.7], [-0.41, 9.27, 36.9], [0.7, 7.44, 36.11], [-0.38, 9.27, 34.6], [0.72, 7.44, 33.79], [-1.44, 7.43, 33.05], [0.69, 7.45, 31.5], [-1.49, 7.41, 30.74], [-0.42, 9.22, 30.01], [3.87, 5.65, 40.65], [1.71, 5.64, 40.01], [2.85, 7.45, 39.2], [1.7, 5.64, 37.7], [2.85, 7.45, 36.9], [3.95, 5.62, 36.11], [2.86, 7.45, 34.61], [3.96, 5.61, 33.84], [1.81, 5.61, 33.02], [3.97, 5.62, 31.6], [1.79, 5.63, 30.67], [2.96, 7.45, 30.11]], "largest_force_eV_per_A": 0.019}, "notes_on_the_results": {"warnings": ["The joined cell has rearranged, moving an atom of Ag in AgGaS₂ by 1.6 Å, and another search could end elsewhere."]}, "run_times": ["structure search with the learned potential PET-MAD and D3 (172 atoms): 358 s on 16 vCPUs (AMD EPYC).", "r²SCAN+rVV10 potentials and edges of a bulk crystal in our DFT code (8 atoms): 6 s on 16 vCPUs (AMD EPYC).", "HSE06 band edges of a bulk crystal in our DFT code (8 atoms): 11 s on 16 vCPUs (AMD EPYC).", "r²SCAN+rVV10 relaxation of a slab in our DFT code, 3 runs (84 to 172 atoms): 119 to 813 s each on 16 vCPUs (AMD EPYC, Intel Xeon).", "r²SCAN+rVV10 single point of a slab in our DFT code (172 atoms): 344 s on 60 vCPUs (AMD EPYC).", "r²SCAN+rVV10 single point of a slab in our DFT code, 2 runs (84 to 88 atoms): 86 to 137 s each on 16 vCPUs (AMD EPYC)."]}